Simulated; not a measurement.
{"series": "Selective deposition: Ru(chd)(CO)₃ [tricarbonyl(1,3-cyclohexadiene)ruthenium] on a layer of each inhibitor on amorphous Si₃N₄ with 4.3 NH₂ and 4.3 NH per nm²", "what_changes": "the inhibitor", "about": "These values are gathered from the members' own records, and the series may have further members that aren't given here. A pair of members is compared in the methods that have both. The methods disagree on it if two put it in opposite orders, each by more than any stated margin, and it's otherwise too close to tell if one is within that margin. Signs are counted likewise. A percentage is null where the mean size is within the margin. Agreement between methods doesn't show that they're right.", "quantities": [{"quantity": "the whole precursor's adsorption energy on the full layer, in eV", "methods_and_checks": ["Plane-wave PAW DFT on slabs in the DFT code. Learned potentials proposed the structures, r²SCAN+rVV10 converged them, and any other method is a single point on those. Energies have no zero-point terms. Each member has the fastest of its searched reactions, by transition-state theory at 250 °C and 10 Pa, so the sort can change along the series. A product can fall back until its by-product leaves, or until a further step uses it up, which is assumed to take a second. An H atom that splits off an arriving molecule on a metal is assumed not to return. The layer is one packing in a small periodic cell, on an ideal slab, and a missing molecule repeats in every cell. A real layer has a range of gaps, and boundaries and dirt, and can spread aside to make room. A co-reactant can also change it, as by hydrolysing a silane's remaining ligands. So these numbers don't say whether a real film grows. No barrier in a layer has been checked against a measurement. Forty cases on layers were searched again, from another seed and with twice the effort. In r²SCAN+rVV10, 76 bound states moved by 0.06 eV on average (5% of the binding), and three were lower by 0.2 to 0.9 eV. 126 reactions' tops moved by 0.15 eV (13% of their mean distance from the gas's level): 12 were lower by 0.2 to 1.3 eV, and 14 higher by 0.2 to 1.0. So the fastest rate at 250 °C moved over a hundredfold on 17 of 75 faces. Both searches share their potentials and their rules for sites, and can miss the same path. These are calculated steps on ideal slabs, and no forecast of whether or where a film grows, even where the methods agree. A rule that we built on such steps called 22 of 50 published cases of selective deposition rightly (44%), where always saying “no selectivity” gets 25."], "members": [{"member": "AcOH [acetic acid]", "r²SCAN+rVV10": -0.77, "rev-vdW-DF2": -0.63, "optB88-vdW": -0.95, "HSE06-D3(BJ)": -0.75, "ωB97M-V": -0.88}, {"member": "Hacac [acetylacetone (enol)]", "r²SCAN+rVV10": -0.62, "rev-vdW-DF2": -0.55, "HSE06-D3(BJ)": -0.62, "ωB97M-V": -0.67}, {"member": "butanal", "r²SCAN+rVV10": -0.82, "rev-vdW-DF2": -0.7, "optB88-vdW": -0.99, "HSE06-D3(BJ)": -0.9, "ωB97M-V": -0.88}]}, {"quantity": "the whole precursor's adsorption energy on the layer with one molecule missing, in eV", "methods_and_checks": ["Plane-wave PAW DFT on slabs in the DFT code. Learned potentials proposed the structures, r²SCAN+rVV10 converged them, and any other method is a single point on those. Energies have no zero-point terms. Each member has the fastest of its searched reactions, by transition-state theory at 250 °C and 10 Pa, so the sort can change along the series. A product can fall back until its by-product leaves, or until a further step uses it up, which is assumed to take a second. An H atom that splits off an arriving molecule on a metal is assumed not to return. The layer is one packing in a small periodic cell, on an ideal slab, and a missing molecule repeats in every cell. A real layer has a range of gaps, and boundaries and dirt, and can spread aside to make room. A co-reactant can also change it, as by hydrolysing a silane's remaining ligands. So these numbers don't say whether a real film grows. No barrier in a layer has been checked against a measurement. Forty cases on layers were searched again, from another seed and with twice the effort. In r²SCAN+rVV10, 76 bound states moved by 0.06 eV on average (5% of the binding), and three were lower by 0.2 to 0.9 eV. 126 reactions' tops moved by 0.15 eV (13% of their mean distance from the gas's level): 12 were lower by 0.2 to 1.3 eV, and 14 higher by 0.2 to 1.0. So the fastest rate at 250 °C moved over a hundredfold on 17 of 75 faces. Both searches share their potentials and their rules for sites, and can miss the same path. These are calculated steps on ideal slabs, and no forecast of whether or where a film grows, even where the methods agree. A rule that we built on such steps called 22 of 50 published cases of selective deposition rightly (44%), where always saying “no selectivity” gets 25."], "members": [{"member": "AcOH [acetic acid]", "r²SCAN+rVV10": -0.8, "rev-vdW-DF2": -0.64, "optB88-vdW": -0.97, "HSE06-D3(BJ)": -0.75, "ωB97M-V": -0.9}, {"member": "Hacac [acetylacetone (enol)]", "rev-vdW-DF2": -0.68, "optB88-vdW": -0.99, "HSE06-D3(BJ)": -0.76, "ωB97M-V": -0.86}]}, {"quantity": "the energy of the fastest reaction's top on the layer with one molecule missing, from the reactants, in eV", "methods_and_checks": ["Plane-wave PAW DFT on slabs in the DFT code. Learned potentials proposed the structures, r²SCAN+rVV10 converged them, and any other method is a single point on those. Energies have no zero-point terms. Each member has the fastest of its searched reactions, by transition-state theory at 250 °C and 10 Pa, so the sort can change along the series. A product can fall back until its by-product leaves, or until a further step uses it up, which is assumed to take a second. An H atom that splits off an arriving molecule on a metal is assumed not to return. The layer is one packing in a small periodic cell, on an ideal slab, and a missing molecule repeats in every cell. A real layer has a range of gaps, and boundaries and dirt, and can spread aside to make room. A co-reactant can also change it, as by hydrolysing a silane's remaining ligands. So these numbers don't say whether a real film grows. No barrier in a layer has been checked against a measurement. Forty cases on layers were searched again, from another seed and with twice the effort. In r²SCAN+rVV10, 76 bound states moved by 0.06 eV on average (5% of the binding), and three were lower by 0.2 to 0.9 eV. 126 reactions' tops moved by 0.15 eV (13% of their mean distance from the gas's level): 12 were lower by 0.2 to 1.3 eV, and 14 higher by 0.2 to 1.0. So the fastest rate at 250 °C moved over a hundredfold on 17 of 75 faces. Both searches share their potentials and their rules for sites, and can miss the same path. These are calculated steps on ideal slabs, and no forecast of whether or where a film grows, even where the methods agree. A rule that we built on such steps called 22 of 50 published cases of selective deposition rightly (44%), where always saying “no selectivity” gets 25."], "members": [{"member": "AcOH [acetic acid]", "note": "Ru(chd)(CO)₃ → Ru(chd)(CO)₂* + CO.", "r²SCAN+rVV10": 0.88, "rev-vdW-DF2": 1.05, "optB88-vdW": 0.6, "HSE06-D3(BJ)": 0.93, "ωB97M-V": 0.61}, {"member": "Hacac [acetylacetone (enol)]", "note": "[C₅H₇O₂]* + Ru(chd)(CO)₃ → [C₅H₇O₂]Ru(chd)(CO)₂* + CO, where the inhibitor's group is in square brackets. Its top is a constrained structure, and no saddle.", "r²SCAN+rVV10": 1.1, "rev-vdW-DF2": 1.2, "optB88-vdW": 0.87, "HSE06-D3(BJ)": 1.24, "ωB97M-V": 1.06}], "agreement": {"margin": 0.1, "all methods": {"on_each_member's_sign": {"agree": 2, "disagree": 0}, "on_each_pair's_order": {"agree": 1, "disagree": 0}}, "rev-vdW-DF2 against r²SCAN+rVV10": {"on_each_member's_sign": {"agree": 2, "disagree": 0}, "on_each_pair's_order": {"agree": 1, "disagree": 0}, "mean_difference": 0.135, "mean_absolute_difference_as_percent_of_the_mean_size": 13.6, "mean_absolute_difference_in_changes_between_members_as_percent_of_their_mean_size": 31.8}, "optB88-vdW against r²SCAN+rVV10": {"on_each_member's_sign": {"agree": 2, "disagree": 0}, "on_each_pair's_order": {"agree": 1, "disagree": 0}, "mean_difference": -0.255, "mean_absolute_difference_as_percent_of_the_mean_size": 25.8, "mean_absolute_difference_in_changes_between_members_as_percent_of_their_mean_size": 22.7}, "HSE06-D3(BJ) against r²SCAN+rVV10": {"on_each_member's_sign": {"agree": 2, "disagree": 0}, "on_each_pair's_order": {"agree": 1, "disagree": 0}, "mean_difference": 0.095, "mean_absolute_difference_as_percent_of_the_mean_size": 9.6, "mean_absolute_difference_in_changes_between_members_as_percent_of_their_mean_size": 40.9}, "ωB97M-V against r²SCAN+rVV10": {"on_each_member's_sign": {"agree": 2, "disagree": 0}, "on_each_pair's_order": {"agree": 1, "disagree": 0}, "mean_difference": -0.155, "mean_absolute_difference_as_percent_of_the_mean_size": 15.7, "mean_absolute_difference_in_changes_between_members_as_percent_of_their_mean_size": 104.5}}}, {"quantity": "the energy of the fastest reaction's top on the full layer, from the reactants, in eV", "methods_and_checks": ["Plane-wave PAW DFT on slabs in the DFT code. Learned potentials proposed the structures, r²SCAN+rVV10 converged them, and any other method is a single point on those. Energies have no zero-point terms. Each member has the fastest of its searched reactions, by transition-state theory at 250 °C and 10 Pa, so the sort can change along the series. A product can fall back until its by-product leaves, or until a further step uses it up, which is assumed to take a second. An H atom that splits off an arriving molecule on a metal is assumed not to return. The layer is one packing in a small periodic cell, on an ideal slab, and a missing molecule repeats in every cell. A real layer has a range of gaps, and boundaries and dirt, and can spread aside to make room. A co-reactant can also change it, as by hydrolysing a silane's remaining ligands. So these numbers don't say whether a real film grows. No barrier in a layer has been checked against a measurement. Forty cases on layers were searched again, from another seed and with twice the effort. In r²SCAN+rVV10, 76 bound states moved by 0.06 eV on average (5% of the binding), and three were lower by 0.2 to 0.9 eV. 126 reactions' tops moved by 0.15 eV (13% of their mean distance from the gas's level): 12 were lower by 0.2 to 1.3 eV, and 14 higher by 0.2 to 1.0. So the fastest rate at 250 °C moved over a hundredfold on 17 of 75 faces. Both searches share their potentials and their rules for sites, and can miss the same path. These are calculated steps on ideal slabs, and no forecast of whether or where a film grows, even where the methods agree. A rule that we built on such steps called 22 of 50 published cases of selective deposition rightly (44%), where always saying “no selectivity” gets 25."], "members": [{"member": "Hacac [acetylacetone (enol)]", "note": "[C₅H₇O₂]* + Ru(chd)(CO)₃ → [C₅H₇O₂]Ru(chd)(CO)₂* + CO, where the inhibitor's group is in square brackets.", "r²SCAN+rVV10": 1.13, "rev-vdW-DF2": 1.18, "optB88-vdW": 0.94, "HSE06-D3(BJ)": 1.21, "ωB97M-V": 1.13}, {"member": "butanal", "note": "Ru(chd)(CO)₃ → Ru(chd)(CO)₂* + CO.", "rev-vdW-DF2": 0.84, "optB88-vdW": 0.51, "HSE06-D3(BJ)": 0.81, "ωB97M-V": 0.76}]}]}